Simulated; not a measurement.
{"formula": "Ca13In14", "space_group": "C2/m", "property": "plasma frequency and Fermi velocity", "method": {"name": "r²SCAN", "program": "The DFT code and BoltzTraP2 26.3.1", "known_error": "In our tests on 28 metals, its plasma frequencies missed the measured ones by 13% in the median and were mostly too high, most of all in the magnets Fe and FeSn, at 1.7 and 2.6 times the measured."}, "notes": ["BoltzTraP2 interpolated the bands from 1530 irreducible k-points. The sums over the Fermi surface are at 300 K, without spin–orbit coupling. The plasma frequency is Drude's, unscreened. All electrons are taken to have one mean free path λ, which isn't calculated. Correlations that make electrons heavier are left out."], "values": {"plasma_frequency_eV": 1.32, "rms_fermi_velocity_1e5_m_per_s": 2.02, "resistivity_times_mean_free_path_1e-16_ohm_m2": 62.9, "lowest_plasma_frequency_eV": 1.15, "highest_plasma_frequency_eV": 1.45, "resistivity_times_mean_free_path_along_best_axis_1e-16_ohm_m2": 52.2, "resistivity_times_mean_free_path_along_worst_axis_1e-16_ohm_m2": 80.8}, "structure": {"cell": {"a": 16.029, "b": 10.195, "c": 10.079, "beta": 107.63}, "sites": [["Ca", "2a", 0, 0, 0], ["Ca", "4i", 0.1892, 0, 0.5805], ["Ca", "4i", 0.4933, 0, 0.2925], ["Ca", "8j", 0.1367, 0.2207, 0.2703], ["Ca", "8j", 0.1476, 0.2047, 0.8652], ["In", "4g", 0, 0.3403, 0], ["In", "4h", 0, 0.2249, 0.5], ["In", "4i", 0.0015, 0, 0.6813], ["In", "4i", 0.246, 0, 0.14], ["In", "4i", 0.332, 0, 0.9088], ["In", "8j", 0.166, 0.3585, 0.58]], "relaxed_in": "r²SCAN", "starting_structure": "a guess, made by putting other elements into another crystal's structure, and relaxing or resizing it with learned potentials"}, "ground_state": {"method": "r²SCAN", "program": "dft", "energy_above_hull_meV_per_atom": 38, "magnetic_order": "none"}, "notes_on_the_results": {"notes": ["The plasma frequency is 1.45 eV along b, 1.33 at 20° from [10−1] and 1.15 at 6° from [101], with a root mean square of 1.32. On their own k-mesh, these sums have 0.47 states per eV and atom at the Fermi level.", "The resistivity times λ is 52.2 × 10⁻¹⁶ Ω m² along b, 61.8 at 22° from [10−1] and 80.8 at 5° from [101], with a harmonic mean of 62.9."]}, "run_times": {"this_property": ["r²SCAN single point with band energies, 10 runs (27 atoms, 75 k-points): from 32 s (bands at 33 k-points) to 5.1 min (bands at 765 k-points) on 16 vCPUs, summing to 27 min.", "BoltzTraP2, band interpolation and Boltzmann transport, 5 runs (27 atoms, 9 bands): from 2 s (33 irreducible k-points) to 10 s (1,530 irreducible k-points) on 4 vCPUs (AMD EPYC), summing to 20 s.", "Together these used 7.1 vCPU-hours."]}}